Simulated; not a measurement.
{"material": "Pbam Y₄C₅(010) on Fm-3m Mg₂Sn(110)", "family": "metals on semiconductors and insulators", "design": {"substrate": "Mg2Sn", "film": "Y4C5", "fit": 1}, "method": "One abrupt interface between two stoichiometric slabs in vacuum, at 0 K, with the film strained to the substrate. Indices are on the axes of each space group's standard setting. Each crystal was relaxed beforehand in r²SCAN+rVV10 in VASP. The learned potential PET-MAD ranked its faces and endings, and with D3 chose the arrangement, and but for magnetic metals and some other magnets set the film's thinning and inner displacements and each slab's far face, which DFT holds as they are. r²SCAN+rVV10 in our DFT code (PAW, 480 eV, dipole correction) relaxed up to 6 Å on each side of the interface, and the same atoms of each slab alone, for up to three pairs of endings. The values are those of the pair with the highest work of separation less the cost of its two cuts, which is the potential's less what the bare slabs gain in DFT. Band edges are those of the unstrained bulk crystals in HSE06, plus any spin–orbit shift from r²SCAN in VASP, lined up by the atoms' potentials in each slab's middle, and followed to the interface along any field there.", "check_against_measurements": {"summary": "The barriers were compared with published measurements on 249 pairs, whatever face was measured and with a pair's two barriers related by its measured gap, and were 0.45 eV off for electrons and 0.53 for holes (root mean square), with the largest misses on wide gaps. Their differences between two substrates under one metal beat predicting none, though for electrons only narrowly without the gaps of over 5 eV, but those between two metals on one substrate didn't: they were 0.44 eV off against 0.38, though 70% of those measured at 0.2 eV or more had the right sign. The works were compared with those of 62 pairs, mostly from liquid drops on ceramics or glass and then raised by 28% (the median by which the solid metals' calculated surface energies exceed their liquids' measured surface tensions), and were 0.76 J/m² too high on average, most of all on nitrides, SiC and diamond, and their differences were worse than predicting none (1.04 against 0.54 J/m²). The dipole is unchecked. Where two metals' barriers were calculated to differ by 0.65 eV or more, the measured difference was typically a third of that, so a ranking of metals is the calculation's, and may not hold in real contacts. The 25 electron barriers that were calculated at 0.6 eV or less, with 1.5 eV or more for holes, were 0.5 eV too low on average. About a fifth of the library was added after this comparison: most of its magnets, ordered alloys and semimetals, every crystal of over 24 atoms, and those with Pr, Nd or a noble gas. Eleven electron barriers with those metals, seven of them Cr's, were then 0.77 eV off, or 0.43 without Cr on BN, which was 2.2 eV too low. Three more were stopped unfinished.", "properties": {"electron barrier": {"bar": "missed, with an error in a change of substrate of 0.63 eV, against a bar of 0.40 and 1.31 for predicting no change", "least_change_taken_as_resolved": "0.65 eV"}, "hole barrier": {"bar": "missed, with an error in a change of substrate of 0.80 eV, against a bar of 0.40 and 1.71 for predicting no change", "least_change_taken_as_resolved": "0.8 eV"}}, "failed": {"a barrier's change between two metals on one substrate": "an error of 0.44 eV, against a bar of 0.40 and 0.38 for predicting no change", "work of separation": "an error in a change of 1.04 J/m², against a bar of 0.45 and 0.54 for predicting no change"}}, "known_limit": "Against measurements of liquid metals on crystals with a gap, this method's works of separation did worse than predicting no change. They are those of ideal, clean faces, and can be many times the measured ones, above all on diamond, SiC and nitrides. Our DFT code often warns that a k-mesh, which is shifted off Γ, lacks the crystal's symmetry. For 107 bulk crystals with that warning, the HSE06 gaps were within 0.1 eV of VASP's. Its effect on the slabs is untested.", "warnings": ["Nothing tests how far the two crystals would react in time, or whether this interface could be grown. Other faces, endings or oxygen contents can give very different values."], "caution": "Some of these results are doubtful; see the notes after them.", "substrate": {"formula": "Mg2Sn", "space_group": "Fm-3m", "lattice_lengths_A": [6.737, 6.737, 6.737], "face": "(110)", "cells_in_the_ending": 1, "outer_planes_before_relaxing": "Mg₂Sn, Mg₂Sn at 2.4 Å", "on_the_relaxed_bare_face": "each element's outermost atom lies at a depth of 0.0 Å for Sn and 0.3 Å for Mg", "hse06_gap_eV": 0.04, "r2scan_rvv10_gap_without_spin_orbit_coupling_eV": 0.2, "spin_orbit_coupling_included": true, "bare_ionisation_energy_eV": 3.9, "bare_electron_affinity_eV": 3.86}, "film": {"formula": "Y4C5", "space_group": "Pbam", "lattice_lengths_A": [6.567, 11.939, 3.661], "face": "(010)", "cells_in_the_ending": 1, "outer_planes_before_relaxing": "C, Y at 0.5 Å, C at 0.9 Å, C at 1.3 Å", "on_the_relaxed_bare_face": "each element's outermost atom lies at a depth of 0.0 Å for C and 0.5 Å for Y", "note": "The lattice lengths are the unstrained crystal's, and the bare levels the strained film's.", "bare_work_function_eV": 3.31}, "fit": "4 cells of Y₄C₅(010) on 3 of Mg₂Sn(110), with [100] along [001], in 96.3 Å² and 162 atoms; the film is strained by +2.6% and −2.4% in the plane and −0.1% along its normal", "values": {"electron_barrier_eV": 0.11, "hole_barrier_eV": -0.07, "work_of_separation_J_per_m2": 1.63, "shortest_distance_across_A": 2.23, "interface_dipole_eV": -0.66}, "standard_errors": {"work_of_separation_J_per_m2": 0.01, "electron_barrier_eV": 0.24, "hole_barrier_eV": 0.24, "interface_dipole_eV": 0.2, "shortest_distance_across_A": 0.03}, "definitions": {"electron_barrier_eV": "The substrate's conduction edge less the Fermi level.", "hole_barrier_eV": "The Fermi level less the substrate's valence edge.", "work_of_separation_J_per_m2": "The energy to part the interface into two relaxed slabs, with the film still strained.", "shortest_distance_across_A": "The shortest distance between an atom of the substrate and one of the film.", "interface_dipole_eV": "How far joining raises the film's levels against the substrate's, from where a common vacuum level puts them.", "standard_errors": "Rough allowances for tied endings, a field in a slab, charge in r²SCAN's bands or a semimetal's gap on the k-mesh. They aren't statistical, and leave out the method's own error."}, "search": ["the learned potential PET-MAD, with D3's dispersion, relaxed 32 placings of 2 pairs of endings, and has a work of separation of 1.68 J/m² for this one", "Mg₂Sn ends, before relaxing and in one cell of its face, in Mg₂Sn, Mg₂Sn at 2.4 Å", "Y₄C₅ ends, before relaxing and in one cell of its face, in C, Y at 0.5 Å, C at 0.9 Å, C at 1.3 Å"], "other_endings": ["in the same DFT with Y₄C₅ ending in Y, C at 0.5 Å, Y at 1.0 Å, C at 2.4 Å, which ranks 0.00 J/m² behind: electron barrier −0.13 eV, hole barrier 0.17 eV, dipole −0.59 eV and work of separation 1.65 J/m², with a bare work function of 3.13 eV for Y₄C₅ and C–Mg nearest across (its joined cell's furthest atom, of Mg, moved 2.43 Å; less sure, for charge in r²SCAN's own bands, a negative barrier and a rearranged joined cell)", "another pair of endings ties with the first, in this ranking or in the potential's alone, so its values could have come first"], "bonding": "shortest distance across 2.23 Å (C–Mg, the film's atom first); contacts within 1.17 times their covalent radii and 0.7 Å of both atoms' shortest: C–Mg 6.2 per nm² at 2.23–2.36 Å, Y–Sn 8.3 per nm² at 3.07–3.80 Å, Y–Mg 1.0 per nm² at 3.43 Å", "structure": {"cell_A": [[0.0, 6.737, 0.0], [-14.292, 0.0, 0.0], [0.0, 0.0, 48.0]], "symbols": "Mg Mg Sn Mg Mg Sn Mg Mg Sn Mg Mg Sn Mg Mg Sn Mg Mg Sn Mg Mg Sn Mg Mg Sn Mg Mg Sn Mg Mg Sn Mg Mg Sn Mg Mg Sn Mg Mg Sn Mg Mg Sn Mg Mg Sn Mg Mg Sn Mg Mg Sn Mg Mg Sn Mg Mg Sn Mg Mg Sn Mg Mg Sn Mg Mg Sn Mg Mg Sn Mg Mg Sn Mg Mg Sn Mg Mg Sn Mg Mg Sn Mg Mg Sn Mg Mg Sn Mg Mg Sn Y C Y C Y C C Y C Y C Y C Y C C Y C Y C Y C Y C C Y C Y C Y C Y C C Y C Y C Y C Y C C Y C Y C Y C Y C C Y C Y C Y C Y C C Y C Y C Y C Y C C Y C", "substrate_atoms": 90, "positions_from_the_learned_potential_A": [[-9.53, 4.91, 7.4], [-9.53, 1.83, 7.4], [-7.14, 3.37, 7.11], [-7.15, 1.73, 9.58], [-7.14, 5.0, 9.58], [-9.53, 0.0, 9.61], [-9.53, 5.05, 12.0], [-9.53, 1.68, 12.0], [-7.15, 3.37, 12.0], [-7.15, 1.68, 14.38], [-7.15, 5.05, 14.38], [-9.53, 0.0, 14.38], [-9.53, 5.05, 16.77], [-9.53, 1.68, 16.77], [-7.15, 3.37, 16.77], [-7.15, 1.68, 19.15], [-7.15, 5.05, 19.15], [-9.53, 0.0, 19.15], [-9.53, 5.05, 21.53], [-9.53, 1.68, 21.53], [-7.15, 3.37, 21.53], [-7.15, 1.68, 23.91], [-7.15, 5.05, 23.91], [-9.53, 0.0, 23.91], [-9.53, 5.08, 26.27], [-9.53, 1.68, 26.24], [-7.17, 3.41, 26.23], [-7.33, 1.81, 28.56], [-7.26, 4.88, 28.75], [-9.53, 6.68, 28.61], [-4.76, 4.91, 7.4], [-4.76, 1.83, 7.4], [-2.38, 3.37, 7.11], [-2.38, 1.73, 9.58], [-2.38, 5.0, 9.58], [-4.77, 0.0, 9.61], [-4.76, 5.05, 12.0], [-4.76, 1.68, 12.0], [-2.38, 3.37, 12.0], [-2.38, 1.68, 14.38], [-2.38, 5.05, 14.38], [-4.76, 0.0, 14.38], [-4.76, 5.05, 16.77], [-4.76, 1.68, 16.77], [-2.38, 3.37, 16.77], [-2.38, 1.68, 19.15], [-2.38, 5.05, 19.15], [-4.76, 0.0, 19.15], [-4.76, 5.05, 21.53], [-4.76, 1.68, 21.53], [-2.38, 3.37, 21.53], [-2.38, 1.68, 23.91], [-2.38, 5.05, 23.91], [-4.76, 0.0, 23.91], [-4.77, 5.09, 26.4], [-4.91, 1.68, 26.34], [-2.39, 3.31, 26.31], [-2.38, 0.71, 27.75], [-2.38, 4.16, 28.99], [-4.88, 0.0, 28.85], [-14.29, 4.91, 7.4], [-14.29, 1.83, 7.4], [-11.91, 3.37, 7.11], [-11.91, 1.73, 9.58], [-11.91, 5.0, 9.58], [-0.0, 0.0, 9.61], [0.0, 5.05, 12.0], [0.0, 1.68, 12.0], [-11.91, 3.37, 12.0], [-11.91, 1.68, 14.38], [-11.91, 5.05, 14.38], [0.0, 0.0, 14.38], [0.0, 5.05, 16.77], [0.0, 1.68, 16.77], [-11.91, 3.37, 16.77], [-11.91, 1.68, 19.15], [-11.91, 5.05, 19.15], [0.0, 0.0, 19.15], [0.0, 5.05, 21.53], [0.0, 1.68, 21.53], [-11.91, 3.37, 21.53], [-11.91, 1.68, 23.91], [-11.91, 5.05, 23.91], [0.0, 0.0, 23.91], [-14.29, 5.09, 26.4], [-14.15, 1.68, 26.34], [-11.89, 3.41, 26.23], [-11.72, 1.81, 28.57], [-11.79, 4.88, 28.75], [-14.18, 6.74, 28.86], [-7.74, 6.54, 40.89], [-5.95, 1.33, 40.39], [-7.73, 3.0, 40.04], [-7.74, 5.57, 38.7], [-5.95, 0.72, 38.06], [-7.73, 2.43, 37.73], [-7.74, 5.75, 37.37], [-5.95, 4.09, 36.93], [-7.74, 2.13, 36.43], [-7.74, 6.35, 34.96], [-5.95, 4.76, 34.51], [-7.75, 3.12, 34.1], [-7.78, 1.06, 32.92], [-5.91, 5.06, 31.94], [-7.7, 3.4, 31.69], [-7.69, 0.03, 32.13], [-5.87, 1.7, 31.36], [-7.57, 3.32, 30.34], [-11.31, 6.54, 40.89], [-9.52, 1.33, 40.39], [-11.31, 3.0, 40.04], [-11.31, 5.57, 38.7], [-9.52, 0.72, 38.06], [-11.31, 2.43, 37.73], [-11.31, 5.75, 37.37], [-9.52, 4.09, 36.93], [-11.31, 2.13, 36.43], [-11.31, 6.35, 34.96], [-9.52, 4.78, 34.49], [-11.29, 3.12, 34.1], [-11.26, 1.06, 32.92], [-9.52, 5.09, 31.88], [-11.34, 3.4, 31.69], [-11.36, 0.03, 32.13], [-9.52, 1.75, 31.14], [-11.49, 3.32, 30.34], [-0.59, 6.54, 40.89], [-13.1, 1.33, 40.39], [-0.59, 3.0, 40.04], [-0.59, 5.57, 38.7], [-13.09, 0.72, 38.06], [-0.59, 2.43, 37.73], [-0.59, 5.75, 37.37], [-13.09, 4.09, 36.93], [-0.59, 2.13, 36.43], [-0.57, 6.35, 35.01], [-13.09, 4.76, 34.51], [-0.59, 3.1, 34.18], [-0.73, 1.06, 33.0], [-13.14, 5.06, 31.94], [-0.66, 3.4, 31.76], [-0.6, 6.74, 32.26], [-13.18, 1.69, 31.36], [-0.87, 3.49, 30.48], [-4.17, 6.54, 40.89], [-2.38, 1.33, 40.39], [-4.16, 3.0, 40.04], [-4.16, 5.57, 38.7], [-2.37, 0.72, 38.06], [-4.16, 2.43, 37.73], [-4.16, 5.75, 37.37], [-2.37, 4.09, 36.93], [-4.16, 2.13, 36.43], [-4.18, 6.35, 35.01], [-2.38, 4.75, 34.58], [-4.17, 3.1, 34.18], [-4.04, 1.06, 33.0], [-2.38, 5.08, 32.2], [-4.09, 3.4, 31.76], [-4.15, 6.74, 32.26], [-2.38, 1.57, 31.08], [-3.88, 3.5, 30.47]], "relaxed_positions_A": [[-9.53, 4.91, 7.4], [-9.53, 1.83, 7.4], [-7.14, 3.37, 7.11], [-7.15, 1.73, 9.58], [-7.14, 5.0, 9.58], [-9.53, 0.0, 9.61], [-9.53, 5.05, 12.0], [-9.53, 1.68, 12.0], [-7.15, 3.37, 12.0], [-7.15, 1.68, 14.38], [-7.15, 5.05, 14.38], [-9.53, 0.0, 14.38], [-9.53, 5.05, 16.77], [-9.53, 1.68, 16.77], [-7.15, 3.37, 16.77], [-7.15, 1.68, 19.15], [-7.15, 5.05, 19.15], [-9.53, 0.0, 19.15], [-9.53, 5.05, 21.53], [-9.53, 1.68, 21.53], [-7.15, 3.37, 21.53], [-7.15, 1.68, 23.91], [-7.15, 5.05, 23.91], [-9.53, 0.0, 23.91], [-9.53, 5.11, 26.31], [-9.53, 1.67, 26.25], [-7.19, 3.43, 26.25], [-7.36, 1.84, 28.59], [-7.23, 4.93, 28.79], [-9.53, 6.67, 28.69], [-4.76, 4.91, 7.4], [-4.76, 1.83, 7.4], [-2.38, 3.37, 7.11], [-2.38, 1.73, 9.58], [-2.38, 5.0, 9.58], [-4.77, 0.0, 9.61], [-4.76, 5.05, 12.0], [-4.76, 1.68, 12.0], [-2.38, 3.37, 12.0], [-2.38, 1.68, 14.38], [-2.38, 5.05, 14.38], [-4.76, 0.0, 14.38], [-4.76, 5.05, 16.77], [-4.76, 1.68, 16.77], [-2.38, 3.37, 16.77], [-2.38, 1.68, 19.15], [-2.38, 5.05, 19.15], [-4.76, 0.0, 19.15], [-4.76, 5.05, 21.53], [-4.76, 1.68, 21.53], [-2.38, 3.37, 21.53], [-2.38, 1.68, 23.91], [-2.38, 5.05, 23.91], [-4.76, 0.0, 23.91], [-4.79, 5.09, 26.42], [-4.91, 1.72, 26.32], [-2.38, 3.31, 26.34], [-2.38, 0.61, 27.66], [-2.38, 4.25, 29.03], [-4.89, 0.04, 28.86], [-14.29, 4.91, 7.4], [-14.29, 1.83, 7.4], [-11.91, 3.37, 7.11], [-11.91, 1.73, 9.58], [-11.91, 5.0, 9.58], [-0.0, 0.0, 9.61], [0.0, 5.05, 12.0], [0.0, 1.68, 12.0], [-11.91, 3.37, 12.0], [-11.91, 1.68, 14.38], [-11.91, 5.05, 14.38], [0.0, 0.0, 14.38], [0.0, 5.05, 16.77], [0.0, 1.68, 16.77], [-11.91, 3.37, 16.77], [-11.91, 1.68, 19.15], [-11.91, 5.05, 19.15], [0.0, 0.0, 19.15], [0.0, 5.05, 21.53], [0.0, 1.68, 21.53], [-11.91, 3.37, 21.53], [-11.91, 1.68, 23.91], [-11.91, 5.05, 23.91], [0.0, 0.0, 23.91], [-14.27, 5.09, 26.42], [-14.14, 1.72, 26.32], [-11.87, 3.43, 26.25], [-11.7, 1.84, 28.59], [-11.82, 4.93, 28.79], [-14.17, 6.78, 28.86], [-7.75, 6.55, 40.95], [-5.96, 1.34, 40.45], [-7.74, 3.01, 40.1], [-7.74, 5.58, 38.76], [-5.95, 0.73, 38.12], [-7.74, 2.44, 37.79], [-7.74, 5.76, 37.43], [-5.95, 4.1, 36.99], [-7.74, 2.14, 36.49], [-7.74, 6.34, 35.04], [-5.96, 4.74, 34.57], [-7.77, 3.11, 34.14], [-7.82, 1.0, 32.97], [-5.92, 5.07, 32.09], [-7.72, 3.45, 31.72], [-7.62, 0.04, 32.11], [-5.89, 1.68, 31.33], [-7.55, 3.36, 30.37], [-11.32, 6.55, 40.95], [-9.53, 1.34, 40.45], [-11.31, 3.01, 40.1], [-11.31, 5.58, 38.76], [-9.52, 0.73, 38.12], [-11.31, 2.44, 37.79], [-11.31, 5.76, 37.43], [-9.52, 4.1, 36.99], [-11.31, 2.14, 36.49], [-11.31, 6.34, 35.04], [-9.53, 4.76, 34.54], [-11.28, 3.11, 34.14], [-11.23, 1.0, 32.97], [-9.53, 5.15, 32.05], [-11.33, 3.45, 31.72], [-11.43, 0.04, 32.11], [-9.53, 1.79, 31.14], [-11.5, 3.36, 30.37], [-0.6, 6.55, 40.95], [-13.1, 1.34, 40.45], [-0.59, 3.01, 40.1], [-0.59, 5.58, 38.76], [-13.1, 0.73, 38.12], [-0.59, 2.44, 37.79], [-0.59, 5.76, 37.43], [-13.1, 4.1, 36.99], [-0.6, 2.14, 36.49], [-0.59, 6.31, 35.06], [-13.09, 4.74, 34.57], [-0.56, 3.05, 34.23], [-0.7, 1.01, 33.04], [-13.14, 5.06, 32.09], [-0.62, 3.41, 31.8], [-0.68, 6.73, 32.23], [-13.17, 1.68, 31.33], [-0.95, 3.46, 30.55], [-4.17, 6.55, 40.95], [-2.38, 1.34, 40.45], [-4.17, 3.01, 40.1], [-4.17, 5.58, 38.76], [-2.38, 0.73, 38.12], [-4.17, 2.44, 37.79], [-4.17, 5.76, 37.43], [-2.38, 4.1, 36.99], [-4.17, 2.14, 36.49], [-4.17, 6.31, 35.06], [-2.38, 4.66, 34.6], [-4.2, 3.05, 34.23], [-4.06, 1.01, 33.04], [-2.38, 5.02, 32.26], [-4.14, 3.42, 31.8], [-4.08, 6.73, 32.23], [-2.38, 1.46, 30.98], [-3.81, 3.47, 30.55]], "largest_force_eV_per_A": 0.024}, "notes_on_the_results": {"warnings": ["r²SCAN all but closes Mg₂Sn's gap, so its edges are less sure.", "The Fermi level has reached r²SCAN's own valence band, whose carriers hold it back, so the barriers are less sure. The edges are read just behind the relaxed atoms.", "A negative barrier's size isn't reliable, since the edges were corrected after the charge had settled, and the k-mesh misses the band's extremum. It means that there is little or no barrier, and that the other is about the gap.", "The joined cell has rearranged, moving an atom of Mg in Mg₂Sn by 1.5 Å, and another search could end elsewhere."]}, "run_times": ["structure search with the learned potential PET-MAD and D3 (162 atoms): 270 s on 16 vCPUs (Intel Xeon).", "r²SCAN+rVV10 potentials and edges of a bulk crystal in our DFT code (3 atoms): 4 s on 16 vCPUs (AMD EPYC).", "HSE06 band edges of a bulk crystal in our DFT code (3 atoms): 6 s on 16 vCPUs (AMD EPYC).", "r²SCAN+rVV10 relaxation of a slab in our DFT code, 5 runs (72 to 162 atoms): 123 to 2,029 s each on 16 vCPUs (Intel Xeon).", "r²SCAN+rVV10 single point of a slab in our DFT code, 5 runs (72 to 162 atoms): 64 to 493 s each on 16 vCPUs (AMD EPYC, Intel Xeon)."]}